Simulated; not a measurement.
{"series": "Local modes of Al_Si–v_O in hafnon, HfSiO₄, by charge", "what_changes": "the charge", "about": "These values are gathered from the members' own records, and the series may have further members that aren't given here. A pair of members is compared in the methods that have both. The methods disagree on it if two put it in opposite orders, each by more than any stated margin, and it's otherwise too close to tell if one is within that margin. Signs are counted likewise. A percentage is null where the mean size is within the margin. Agreement between methods doesn't show that they're right.", "quantities": [{"quantity": "the harmonic wavenumber of the highest local vibrational mode of the defect's light atoms and their neighbours, in cm⁻¹", "methods_and_checks": ["Plane-wave PAW DFT in VASP, by finite displacements, in cells of 64 to 224 sites. Each method relaxes the defect itself, on one fixed lattice. A mode counts as local only outside the host's phonon bands, so a defect with none may still vibrate faster than one whose mode lies in a gap between them. Another method's value is for the mode that is highest in r²SCAN, though it may not be that method's own highest. It's r²SCAN's value times their ratio, which may be from a smaller cell or fewer k-points. A small v is a vacancy. For modes of heavier atoms, r²SCAN passed a check against 45 measured lines in semiconductors, with none in an oxide. It found no mode for one. Its harmonic values of the rest were 2.0% off on average and 9% at worst, and its changes between defects in one host were 8% off, with the right sign in 269 of the 270 that were over 3%. HSE06 was about 2% off, and PBEsol and RPBE 3 to 4% too low."], "members": [{"member": "0", "note": "In r²SCAN it lies in the gap between the host's phonon bands, from 681 to 877 cm⁻¹. The light atom with the largest share is Al (21%), which is nearest to O at 1.72 Å and O at 1.72 Å.", "r²SCAN": 835.0, "HSE06": 831.0, "PBEsol": 818.0, "RPBE": 827.0}, {"member": "+1", "note": "In r²SCAN it lies in the gap between the host's phonon bands, from 681 to 877 cm⁻¹. The light atom with the largest share is Al (20%), which is nearest to O at 1.70 Å and O at 1.71 Å.", "r²SCAN": 851.0, "HSE06": 848.0, "RPBE": 838.0}], "agreement": {"margin": 10.0, "all methods": {"on_each_member's_sign": {"agree": 2, "disagree": 0}, "on_each_pair's_order": {"agree": 1, "disagree": 0}}, "HSE06 against r²SCAN": {"on_each_member's_sign": {"agree": 2, "disagree": 0}, "on_each_pair's_order": {"agree": 1, "disagree": 0}, "mean_difference": -3.5, "mean_absolute_difference_as_percent_of_the_mean_size": 0.4, "mean_absolute_difference_in_changes_between_members_as_percent_of_their_mean_size": 6.2}, "RPBE against r²SCAN": {"on_each_member's_sign": {"agree": 2, "disagree": 0}, "on_each_pair's_order": {"agree": 1, "disagree": 0}, "mean_difference": -10.5, "mean_absolute_difference_as_percent_of_the_mean_size": 1.2, "mean_absolute_difference_in_changes_between_members_as_percent_of_their_mean_size": 31.2}}}]}